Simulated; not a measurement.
{"property": "local vibrational modes of a defect", "host": "bixbyite Y₂O₃", "formula": "Y2O3", "defect": "N on a site of O paired with a vacancy of Y", "symbol": "N_O–v_Y", "charge": "0", "space_group_of_the_host": "Ia-3", "series": ["Local modes of N on a site of O paired with another defect, in bixbyite Y₂O₃", "Local modes of N_O–v_Y in bixbyite Y₂O₃, by charge", "Local modes of N_O–v_Y(0) across hosts"], "method": "Every value is calculated by DFT, and not measured, in the plane-wave PAW program VASP 6.6.1, and is in the meta-GGA r²SCAN unless it's under another method's name. The cell has 80 sites, on the lattice of r²SCAN in our DFT code, with one mean-value k-point, a cutoff of 500 eV and the PAW files N_GW_new, O_GW_new and Y_sv. Each run began with a rough one in PBEsol. The form and spin that it starts from were the lowest at this charge in HSE06, in a search of many sites, shapes and spins in our DFT code, on an earlier build, in which this charge is stable for some Fermi levels. That leaves out states whose carrier spreads into the host's bands. Such a search misses a lower form in about 4% of cases. r²SCAN relaxed that start, and moved the light atom (N#1) by ±0.02 Å along three axes. The other force constants began as the perfect supercell's in r²SCAN, with guessed springs for new bonds. Those that a local mode needs were then calculated, by further moves along it, until at least 95% of it lay along calculated moves. That analysis is by our own code. To compare methods, the screened hybrid HSE06 and the GGAs PBEsol and RPBE were each set to relax the defect in that cell, and to move it there along the highest of those modes, up to three (only the highest of a degenerate set), allowing for a small change in their shape. All keep that one lattice. Each method's own would change its values. There is no dispersion term, spin–orbit coupling, temperature or zero-point expansion of the lattice.", "lab_check": "For modes of heavier atoms, r²SCAN passed a check against 45 measured lines in semiconductors, with none in an oxide. It found no mode for one. Its harmonic values of the rest were 2.0% off on average and 9% at worst, and its changes between defects in one host were 8% off, with the right sign in 269 of the 270 that were over 3%. HSE06 was about 2% off, and PBEsol and RPBE 3 to 4% too low. Over both H and heavier atoms, 45 isotope shifts were 4.6% off. Most of the measured lines were read in abstracts, reviews and tables, and no mode in a gap of the host's bands was among them.", "known_error": "In 95 defects in oxides, nitrides and other crystals with wide gaps, a cell of about twice this size changed local modes by 0.5% on average and 2.6% at most, but for one that relaxed otherwise. A 2×2×2 k-mesh changed those of about 120 defects by 0.2% on average and 3% at most. Harder PAW files at 950 eV changed 115 defects' modes by 0.5% on average and 7% at most. Moving every atom changed three defects' by at most 0.2%. A mode near a band's edge can count as local in one cell and not in another, and one can be missed if it's weakly localised, above all in a gap, or if it lies mostly on a displaced neighbour. Under 1,000 cm⁻¹ HSE06's values, which come from its forces, are now and then rough. ", "definitions": "A local mode here lies outside the perfect crystal's phonon bands (over 1% above their top, or in a gap and 2.5% clear of them), and has at least 30% of its kinetic energy on the light atoms and their neighbours. The defect's other atoms may have modes of their own, which are given apart, and only where they were calculated and lie over 2% above the bands. The point group is that of the atoms within about 3 Å of the defect, to 0.05 Å. Modes that it makes degenerate are given as one, at their mean, since the cell's shape and its k-points can split them, and can lower the point group too. Wavenumbers are harmonic unless they're called anharmonic, and are for each element's commonest isotope. Whether a mode shows in infrared absorption or Raman scattering isn't calculated. A light atom's force constants and own wavenumbers are with every other atom held, along its three principal axes, and aren't lines of a spectrum. Its quartiles are those of the wavenumbers among which its kinetic energy along that axis is shared once all atoms move. Inside the host's bands these are rough, since they rest mostly on the perfect crystal's force constants, and are no sharp lines. A small v is a vacancy.", "structure_in_r²SCAN": {"shape": "One N lies between the sites, with 1 O at 1.26 Å and 2 Y at 2.71 to 2.76 Å. A 4-fold site of O is empty, 1.06 Å from the N. A 6-fold site of Y is empty, 1.85 Å from the N. The two empty sites are 2.25 Å apart. Of the host's other atoms, these have drawn apart: Y–O from 2.33 to 3.22 Å.", "point_group": "C1", "atoms_Å": {"N#1": "0.000 0.000 0.000", "O#2": "0.827 0.951 -0.010", "Y#3": "0.424 -2.342 1.293", "Y#4": "-2.420 0.130 1.316"}, "largest_force_left_eV/Å": 0.005}, "electrons_in_r²SCAN": {"net_spin_μB": 2, "moments_in_the_atoms'_spheres_μB": {"N#1": 0.97, "O#2": 0.47}, "least_gap_within_one_spin_at_the_k_point_eV": 2.53, "energies_of_other_net_spins_above_it_unrelaxed_eV": {"0 μB, with every electron paired (opposed spins weren't tried, and may lie lower)": 1.08, "4 μB": 4.66}}, "top_of_the_host's_phonon_bands_in_r²SCAN": "619 cm⁻¹, from the force constants of a perfect cell of 160 sites. Those lack the long-range field of the longest longitudinal optical waves, which may lie higher, or in a gap. Without that field a gap among the optical bands can also close, and a mode in it then isn't listed.", "local_modes": [{"r²SCAN_wavenumber_cm⁻¹": 1433, "degeneracy": 1, "lies": "132% above the host's phonon bands", "motion": "It mainly stretches O#2–N#1.", "shares_of_its_kinetic_energy": {"N#1": 0.55, "O#2": 0.45}, "moves_for_a_longest_of_1": {"N#1": "-0.65 -0.76 0.03", "O#2": "0.56 0.64 -0.01"}, "changes_of_bonds_with_those_moves": {"N#1–O#2": 1.85, "N#1–Y#3": -0.57, "N#1–Y#4": -0.55}, "direction_of_N#1's_move": "4° from a ⟨110⟩ direction", "isotopes_in_r²SCAN": [{"change": "¹⁵N in place of ¹⁴N at N#1", "wavenumber_cm⁻¹": 1407, "shift_cm⁻¹": -26.3}, {"change": "¹⁸O in place of ¹⁶O at O#2", "wavenumber_cm⁻¹": 1397, "shift_cm⁻¹": -36.5}], "by_method_cm⁻¹": {"r²SCAN": 1433, "HSE06": 1521, "PBEsol": 1444, "RPBE": 1410}, "methods'_range_as_%_of_their_mean": 7.7}], "light_atoms_in_r²SCAN": [{"atom": "N#1", "neighbours_Å": {"O#2": 1.261, "Y#3": 2.709, "Y#4": 2.758}, "principal_axes": [{"axis": "-0.65 -0.76 0.03", "force_constant_eV/Å²": 58.4, "own_wavenumber_cm⁻¹": 1064, "quartiles_cm⁻¹": [120, 1430, 1430]}, {"axis": "0.01 0.03 1.00", "force_constant_eV/Å²": 2.25, "own_wavenumber_cm⁻¹": 209, "quartiles_cm⁻¹": [200, 200, 210]}, {"axis": "-0.76 0.65 -0.02", "force_constant_eV/Å²": 1.59, "own_wavenumber_cm⁻¹": 176, "quartiles_cm⁻¹": [160, 160, 170]}]}], "bonds_by_method_Å": {"N#1–O#2": {"r²SCAN": 1.261, "HSE06": 1.248, "PBEsol": 1.257, "RPBE": 1.267}}, "host_crystal": {"primitive_cell_Å": ["5.3045 5.3045 5.3045", "5.3045 -5.3045 -5.3045", "-5.3045 5.3045 -5.3045"], "supercell_matrices": {"80 sites": [[1, 0, 1], [0, 1, 1], [-1, -1, 0]]}}, "run_times": ["r²SCAN relaxation, force constants and local modes, in VASP, in the small cell (79 atoms): 4,849 s on 16 vCPUs (AMD EPYC).", "HSE06 relaxation and displacements, in VASP, in the small cell (79 atoms): 7,294 s on 32 vCPUs (AMD EPYC).", "PBEsol relaxation and displacements, in VASP, in the small cell (79 atoms): 1,560 s on 16 vCPUs (Intel Xeon).", "RPBE relaxation and displacements, in VASP, in the small cell (79 atoms): 1,371 s on 16 vCPUs (AMD EPYC).", "r²SCAN single point at another spin, in VASP, in the small cell, 2 runs (79 atoms): 193 to 403 s each on 16 vCPUs (Intel Xeon)."]}